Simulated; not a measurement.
{"material": "amorphous As₄₁Ge₁₀Se₄₉", "family": "chalcogenide glasses", "design": {"Ge": 10, "As": 41, "Sb": 0, "Si": 0, "Ga": 0, "chalcogens": {"Se": 100}}, "nominal_atomic_percent": {"As": 41, "Ge": 10, "Se": 49.0}, "method": "One small cell of this glass, which a learned potential quenched from the melt. r²SCAN-D3 in the DFT code relaxed the atoms without spin, in a cell whose volume the potential had set, and HSE06 was run on the result. A gap lies between a cell's highest filled and lowest empty levels at Γ. The gap without tail states leaves about four orbitals per hundred atoms out of each band. The formation energy is from the elements' crystals, with no correction. The quench is many orders of magnitude faster than any real melt's, and the glass has no hydrogen or pores, so a deposited film may be denser or lighter. This composition may crystallise or unmix when it is really melted. In tests r²SCAN-D3 lowered the potential's resting cells by 20 to 75 meV/atom, so the potential's structures are approximate.", "check_against_measurements": "None of these values has been checked against measurements.", "atoms_in_the_cell": {"As": 34, "Ge": 8, "Se": 40}, "shows_crystalline_order": false, "formation_energy_ev_per_atom": -0.043, "r2scan_gap_ev": 0.77, "r2scan_gap_without_tail_states_ev": 1.653, "hse06_gap_ev": 1.164, "hse06_gap_without_tail_states_ev": 2.138, "relaxation": {"converged": true, "steps": 31, "energy_change_ev": -2.069, "largest_force_left_ev_per_angstrom": 0.043}, "structure_from_the_learned_potential": {"cubic_cell_side_angstrom": 13.5, "positions_angstrom": {"As": [[11.493, 10.688, 9.719], [11.153, 4.848, 3.688], [0.832, 11.603, 7.82], [2.513, 0.649, 10.394], [8.58, 1.832, 0.59], [5.515, 5.859, 8.855], [13.414, 13.297, 3.819], [0.429, 6.756, 11.141], [7.359, 4.186, 2.658], [5.072, 3.53, 9.436], [12.228, 0.589, 11.565], [8.859, 2.633, 5.815], [5.236, 11.12, 11.181], [13.187, 5.259, 9.249], [10.406, 8.716, 1.794], [4.207, 9.967, 7.084], [10.644, 4.332, 6.091], [11.607, 0.292, 0.518], [2.109, 5.499, 8.377], [3.091, 6.621, 4.86], [5.654, 9.409, 5.093], [7.805, 5.646, 7.755], [2.879, 8.73, 3.434], [10.655, 11.64, 3.0], [10.378, 8.33, 4.289], [9.524, 0.092, 9.643], [5.155, 1.23, 2.033], [2.473, 11.37, 5.921], [7.805, 10.159, 10.052], [5.502, 8.871, 12.378], [1.436, 0.543, 8.117], [9.598, 11.51, 11.037], [10.91, 2.677, 0.486], [7.182, 2.407, 8.633]], "Ge": [[1.041, 3.172, 5.185], [4.229, 11.541, 0.798], [12.392, 2.572, 6.198], [11.036, 8.248, 10.036], [3.314, 3.86, 2.254], [2.665, 6.776, 0.248], [2.824, 11.787, 11.092], [7.524, 11.088, 7.784]], "Se": [[5.267, 9.431, 1.201], [9.11, 5.877, 2.942], [9.124, 12.792, 7.397], [11.775, 7.295, 12.072], [4.462, 5.813, 1.46], [5.423, 7.015, 5.327], [4.669, 2.774, 3.882], [8.819, 4.058, 9.236], [11.479, 0.93, 4.72], [3.417, 2.151, 0.612], [5.77, 12.682, 12.887], [11.038, 2.852, 11.62], [0.172, 0.764, 1.61], [1.156, 9.752, 4.745], [12.002, 7.06, 8.193], [8.659, 7.909, 9.97], [5.844, 5.064, 11.076], [7.766, 9.32, 6.244], [12.838, 11.334, 11.547], [7.45, 3.894, 0.235], [7.391, 0.856, 10.478], [0.926, 1.489, 11.979], [1.226, 5.125, 12.744], [3.339, 8.044, 11.808], [12.741, 1.523, 8.363], [5.355, 12.039, 7.555], [4.086, 12.703, 2.858], [12.196, 10.329, 1.657], [2.695, 3.704, 6.843], [2.064, 11.392, 13.301], [1.32, 8.075, 1.712], [1.129, 4.37, 3.095], [8.624, 2.178, 3.067], [1.844, 0.979, 4.682], [6.996, 4.14, 5.992], [11.186, 10.479, 5.077], [8.734, 10.399, 2.161], [2.015, 10.242, 9.437], [12.317, 6.918, 4.221], [2.014, 7.4, 6.902]]}}, "structure_relaxed_by_dft": {"cubic_cell_side_angstrom": 13.5, "positions_angstrom": {"As": [[11.86, 10.949, 10.407], [11.283, 4.488, 3.791], [0.813, 11.504, 7.788], [2.48, 0.583, 10.385], [8.458, 1.914, 0.267], [5.784, 6.348, 8.543], [13.492, 13.276, 3.39], [0.422, 6.614, 11.013], [7.586, 4.146, 2.615], [5.262, 4.002, 8.88], [12.266, 0.477, 11.623], [8.609, 2.682, 6.118], [5.024, 11.26, 11.021], [13.14, 5.372, 8.96], [8.829, 8.439, 2.942], [4.236, 9.929, 7.329], [10.695, 3.995, 6.254], [11.413, 0.516, 0.489], [2.102, 5.466, 8.129], [3.176, 6.585, 4.727], [5.646, 9.566, 5.314], [8.212, 6.173, 7.764], [2.865, 8.688, 3.338], [10.804, 10.956, 2.941], [10.216, 7.91, 5.072], [9.73, 0.141, 9.301], [5.229, 1.305, 1.884], [2.649, 11.32, 6.026], [7.902, 10.348, 10.347], [5.353, 8.971, 12.182], [1.606, 0.373, 8.07], [9.655, 11.892, 11.079], [10.699, 2.886, 0.068], [7.654, 2.941, 8.54]], "Ge": [[1.026, 2.931, 5.021], [4.431, 11.656, 0.824], [12.407, 2.207, 6.112], [11.275, 8.498, 10.193], [3.262, 3.809, 2.245], [2.506, 6.817, 0.205], [2.629, 11.766, 11.238], [7.561, 11.064, 7.985]], "Se": [[5.441, 9.504, 0.988], [9.596, 5.502, 2.405], [9.289, 12.498, 7.259], [11.756, 6.988, 11.956], [4.304, 5.841, 1.45], [5.487, 7.152, 5.079], [4.792, 2.801, 3.773], [9.085, 4.609, 9.385], [11.706, 0.232, 4.987], [3.236, 2.049, 0.688], [5.805, 12.739, 12.702], [11.06, 2.642, 11.219], [13.176, 1.486, 1.757], [1.241, 9.847, 4.695], [12.359, 7.546, 8.223], [8.896, 8.194, 10.072], [5.819, 5.324, 10.719], [7.599, 9.096, 6.65], [12.668, 11.042, 12.587], [7.047, 3.89, 0.269], [7.572, 1.058, 9.968], [0.887, 1.595, 11.783], [1.215, 5.074, 12.701], [3.121, 8.123, 11.788], [13.063, 1.626, 8.36], [5.45, 12.06, 7.469], [4.625, 12.676, 2.942], [10.731, 9.002, 1.57], [2.588, 3.571, 6.733], [2.164, 11.608, 0.079], [1.157, 8.009, 1.776], [1.126, 4.42, 3.132], [8.622, 1.937, 2.724], [1.899, 0.812, 4.398], [7.429, 4.704, 5.813], [11.372, 9.952, 5.147], [8.452, 10.869, 3.266], [1.635, 10.235, 9.65], [12.174, 6.638, 4.294], [1.963, 7.372, 6.656]]}}, "run_times": ["a learned potential's quench at 0.5 K/ps in LAMMPS, 4 melts to a run, 4 runs (400 atoms): 5,390 to 6,005 s each on 4 vCPUs (AMD EPYC).", "a learned potential's quench of 6 small cells in LAMMPS (78 atoms): 207 s on 4 vCPUs (AMD EPYC).", "r²SCAN-D3 relaxation, 6 runs (78 to 82 atoms): 76 to 284 s each on 16 vCPUs (AMD EPYC).", "r²SCAN-D3 single point, 6 runs (78 to 82 atoms): 10 to 14 s each on 16 vCPUs (AMD EPYC, Intel Xeon).", "HSE06 single point, 6 runs (78 to 82 atoms): 26 to 61 s each on 16 vCPUs (AMD EPYC, Intel Xeon)."]}